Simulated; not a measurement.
{"property": "local vibrational modes of a defect", "host": "β-Si₃N₄", "formula": "Si3N4", "defect": "an interstitial C", "symbol": "C_i", "charge": "+4", "space_group_of_the_host": "P6_3/m", "series": ["Local modes of an interstitial atom in β-Si₃N₄", "Local modes of C_i in β-Si₃N₄, by charge", "Local modes of C_i(+4) across hosts"], "method": "Every value is calculated by DFT, and not measured, in the plane-wave PAW program VASP 6.6.1, and is in the meta-GGA r²SCAN unless it's under another method's name. The cell has 84 sites, on the lattice of r²SCAN in our DFT code, with one mean-value k-point, a cutoff of 500 eV and the PAW files C_GW_new, N_GW_new and Si. Its charge has a uniform background, and its forces no correction for that. Each run began with a rough one in PBEsol, from neutral atoms, whose mismatch in charge can set off a BRMIX warning there. The form and spin that it starts from were the lowest at this charge in HSE06, in a search of many sites, shapes and spins in our DFT code, in which this charge is stable for some Fermi levels. That leaves out states whose carrier spreads into the host's bands. Such a search misses a lower form in about 4% of cases. r²SCAN relaxed that start, and moved the light atom (C#1) by ±0.02 Å along three axes. The other force constants began as the perfect supercell's in r²SCAN, with guessed springs for new bonds. Those that a local mode needs were then calculated, by further moves along it, until at least 95% of it lay along calculated moves. That analysis is by our own code. To compare methods, the screened hybrid HSE06 and the GGAs PBEsol and RPBE were each set to relax the defect in that cell, and to move it there along the highest of those modes, up to three (only the highest of a degenerate set), allowing for a small change in their shape. All keep that one lattice. Each method's own would change its values. There is no dispersion term, spin–orbit coupling, temperature or zero-point expansion of the lattice.", "lab_check": "For modes of heavier atoms, r²SCAN passed a check against 45 measured lines in semiconductors, with none in an oxide. It found no mode for one. Its harmonic values of the rest were 2.0% off on average and 9% at worst, and its changes between defects in one host were 8% off, with the right sign in 269 of the 270 that were over 3%. HSE06 was about 2% off, and PBEsol and RPBE 3 to 4% too low. Over both H and heavier atoms, 45 isotope shifts were 4.6% off. Most of the measured lines were read in abstracts, reviews and tables, and no mode in a gap of the host's bands was among them.", "known_error": "In 95 defects in oxides, nitrides and other crystals with wide gaps, a cell of about twice this size changed local modes by 0.5% on average and 2.6% at most, but for one that relaxed otherwise. A 2×2×2 k-mesh changed those of about 120 defects by 0.2% on average and 3% at most. Harder PAW files at 950 eV changed 115 defects' modes by 0.5% on average and 7% at most. Moving every atom changed three defects' by at most 0.2%. A mode near a band's edge can count as local in one cell and not in another, and one can be missed if it's weakly localised, above all in a gap, or if it lies mostly on a displaced neighbour. Under 1,000 cm⁻¹ HSE06's values, which come from its forces, are now and then rough. ", "definitions": "A local mode here lies outside the perfect crystal's phonon bands (over 1% above their top, or in a gap and 2.5% clear of them), and has at least 30% of its kinetic energy on the light atoms and their neighbours. The defect's other atoms may have modes of their own, which are given apart, and only where they were calculated and lie over 2% above the bands. The point group is that of the atoms within about 3 Å of the defect, to 0.05 Å. Modes that it makes degenerate are given as one, at their mean, since the cell's shape and its k-points can split them, and can lower the point group too. Wavenumbers are harmonic unless they're called anharmonic, and are for each element's commonest isotope. Whether a mode shows in infrared absorption or Raman scattering isn't calculated. A light atom's force constants and own wavenumbers are with every other atom held, along its three principal axes, and aren't lines of a spectrum. Its quartiles are those of the wavenumbers among which its kinetic energy along that axis is shared once all atoms move. Inside the host's bands these are rough, since they rest mostly on the perfect crystal's force constants, and are no sharp lines. A small v is a vacancy.", "notes": ["In the search this charge was stable over less than 0.15 eV of Fermi levels in HSE06 and not stable in r²SCAN, so it may not occur in equilibrium."], "structure_in_r²SCAN": {"shape": "One C lies between the sites, with 3 N at 1.33 to 1.38 Å and 2 Si at 2.15 Å. Of the host's other atoms, these have drawn together: Si–N from 3.11 to 1.94 Å. Of the host's other atoms, these have drawn apart: N–Si from 1.73 to 3.11 Å.", "point_group": "Cs", "atoms_Å": {"C#1": "0.000 0.000 0.000", "N#2": "1.322 0.165 0.000", "N#3": "-0.550 -0.033 -1.261", "N#4": "-0.551 -0.032 1.260", "Si#5": "1.144 0.778 1.643", "Si#6": "1.147 0.785 -1.638", "Si#7": "4.228 -0.930 0.004"}, "largest_force_left_eV/Å": 0.005}, "electrons_in_r²SCAN": {"net_spin_μB": 0, "least_gap_within_one_spin_at_the_k_point_eV": 2.01, "energies_of_other_net_spins_above_it_unrelaxed_eV": {"2 μB": 2.45}}, "top_of_the_host's_phonon_bands_in_r²SCAN": "1121 cm⁻¹, from the force constants of a perfect cell of 168 sites. Those lack the long-range field of the longest longitudinal optical waves, which may lie higher, or in a gap. Without that field a gap among the optical bands can also close, and a mode in it then isn't listed.", "local_modes": [{"r²SCAN_wavenumber_cm⁻¹": 1443, "degeneracy": 1, "lies": "29% above the host's phonon bands", "motion": "It mainly stretches N#2–C#1.", "shares_of_its_kinetic_energy": {"C#1": 0.66, "N#2": 0.25, "N#3": 0.02, "N#4": 0.02}, "moves_for_a_longest_of_1": {"C#1": "-0.99 -0.15 0.00", "N#2": "0.57 0.07 0.00", "N#3": "0.15 0.00 0.09", "N#4": "0.15 0.00 -0.09", "Si#5": "-0.02 0.01 0.07", "Si#6": "-0.02 0.01 -0.07"}, "changes_of_bonds_with_those_moves": {"C#1–N#2": 1.57, "C#1–N#4": -0.54, "C#1–N#3": -0.54, "C#1–Si#5": 0.63, "C#1–Si#6": 0.63}, "direction_of_C#1's_move": "90° from the c axis", "isotopes_in_r²SCAN": [{"change": "¹³C in place of ¹²C at C#1", "wavenumber_cm⁻¹": 1406, "shift_cm⁻¹": -37.3}, {"change": "¹⁵N in place of ¹⁴N at N#2", "wavenumber_cm⁻¹": 1431, "shift_cm⁻¹": -11.9}], "by_method_cm⁻¹": {"r²SCAN": 1443, "HSE06": 1496, "PBEsol": 1431, "RPBE": 1410}, "methods'_range_as_%_of_their_mean": 5.9}, {"r²SCAN_wavenumber_cm⁻¹": 1385, "degeneracy": 1, "lies": "24% above the host's phonon bands", "shares_of_its_kinetic_energy": {"C#1": 0.69, "N#3": 0.12, "N#4": 0.12, "N#2": 0.02}, "moves_for_a_longest_of_1": {"C#1": "0.00 0.00 1.00", "N#2": "0.00 0.00 -0.16", "N#3": "-0.13 0.00 -0.35", "N#4": "0.13 0.00 -0.35", "Si#5": "-0.06 -0.02 -0.01", "Si#6": "0.05 0.02 -0.01"}, "changes_of_bonds_with_those_moves": {"C#1–N#4": -1.29, "C#1–N#3": 1.29, "C#1–Si#5": -0.81, "C#1–Si#6": 0.8}, "direction_of_C#1's_move": "0° from the c axis", "isotopes_in_r²SCAN": [{"change": "¹³C in place of ¹²C at C#1", "wavenumber_cm⁻¹": 1347, "shift_cm⁻¹": -37.2}], "by_method_cm⁻¹": {"r²SCAN": 1385, "HSE06": 1424, "PBEsol": 1379, "RPBE": 1363}, "methods'_range_as_%_of_their_mean": 4.4}], "light_atoms_in_r²SCAN": [{"atom": "C#1", "neighbours_Å": {"N#2": 1.333, "N#4": 1.376, "N#3": 1.376, "Si#5": 2.147, "Si#6": 2.149}, "principal_axes": [{"axis": "0.98 0.18 0.03", "force_constant_eV/Å²": 64.8, "own_wavenumber_cm⁻¹": 1212, "quartiles_cm⁻¹": [490, 1440, 1440]}, {"axis": "-0.03 0.00 1.00", "force_constant_eV/Å²": 63.2, "own_wavenumber_cm⁻¹": 1197, "quartiles_cm⁻¹": [690, 1380, 1380]}, {"axis": "0.18 -0.98 0.00", "force_constant_eV/Å²": 23.4, "own_wavenumber_cm⁻¹": 728, "quartiles_cm⁻¹": [580, 680, 880]}]}], "bonds_by_method_Å": {"mean from C#1 to N#2, N#4 and N#3": {"r²SCAN": 1.361, "HSE06": 1.356, "PBEsol": 1.365, "RPBE": 1.371}}, "host_crystal": {"primitive_cell_Å": ["0.0000 0.0000 -2.9061", "3.8027 -6.5865 0.0000", "-7.6055 0.0000 0.0000"], "supercell_matrices": {"84 sites": [[2, 1, 0], [2, -1, -1], [-2, 0, -1]]}}, "run_times": ["r²SCAN relaxation, force constants and local modes, in VASP, in the small cell (85 atoms): 1,928 s on 16 vCPUs (AMD EPYC).", "HSE06 relaxation and displacements, in VASP, in the small cell (85 atoms): 1,389 s on 16 vCPUs (AMD EPYC).", "PBEsol relaxation and displacements, in VASP, in the small cell (85 atoms): 170 s on 16 vCPUs (AMD EPYC).", "RPBE relaxation and displacements, in VASP, in the small cell (85 atoms): 356 s on 16 vCPUs (AMD EPYC).", "r²SCAN single point at another spin, in VASP, in the small cell (85 atoms): 117 s on 16 vCPUs (AMD EPYC)."]}